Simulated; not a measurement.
{"reaction": "Si(CH3)4 + CH3C(O)OH → Si(CH3)3(OC(CH3)(O)) + CH4", "what": "Protolysis in the gas: the CH3C(O)O of CH3C(O)OH takes the place of CH3 on Si, and that leaves with its H.", "about": "One reaction of two uncharged molecules in the gas. The first is a precursor for atomic layer or chemical vapour deposition, a fragment of one or the product of its earlier exchanges, and the other a co-reactant, etchant, by-product or radical that it may meet. Such reactions run where doses overlap, and are only analogues of those on a surface. The reaction was listed by rule, so the same pair may react faster in another way, and its molecules may never have been made. Each is taken as a monomer, though some, such as BH3 and many of Al's, dimerise. Formulas show which atoms are joined, and no multiple bonds.", "method": {"program": "PySCF 2.15.1, in Gaussian basis sets with density fitting. Elements beyond Kr have scalar-relativistic core potentials, and lighter ones no relativity.", "search": "The learned potential OrbMol-v2 searched each molecule's shapes, conformers and spins. It sought the path from random guesses with the bonds half made, and by drawing the free molecules together, and followed each saddle down on both sides. Isomers of one complex are taken to interconvert freely.", "structures": "The lowest few forms of each molecule and the lowest path's saddles were relaxed in ωB97X-D3(BJ), in def2-TZVP with def2-SVP on C and H. So were that path's intermediates, and the reactants' complex and the deepest one where the potential binds them by over 34 kJ/mol, in one whole spin. That functional also gave the harmonic vibrations (by finite differences), the dipoles, the Mayer bond orders and the Hirshfeld charges, whose free atoms are spherical, spin-restricted Hartree–Fock ones.", "energies": "Single points on those structures in def2-TZVPD, with no counterpoise correction. ωB97M-V is the main method, and each molecule has the spin that is lowest in it. Open shells are unrestricted, and so is a singlet saddle, pair's complex or molecule with a partly filled d shell, where ωB97X-D3(BJ) finds that lower. Those states were tested for stability only in that functional, from which the others start. The d⁰ molecules of Cr, Ru and Os were tested too, unless a doubt says otherwise, but are taken as open shells only where all four functionals prefer that by 8 kJ/mol or more, since exact exchange favours it. Other singlet molecules are restricted and untested. r²SCAN has no exact exchange, and usually puts barriers too low. Spin–orbit coupling is left out, but for the levels of free O, OH and halogen atoms, which are from separate first-order PBE0 runs in our DFT code.", "CCSD(T)": "On restricted Hartree–Fock orbitals with a frozen core, in def2-TZVPP, plus MP2's change on going to def2-QZVPP. It isn't extrapolated to a complete basis. Transition metals' outer s and p shells, and the d shells of Ga to Br and In to I, are correlated in these valence bases with no counterpoise correction, which overbinds their saddles and complexes (by up to 26 kJ/mol, or 39%, in a few tests in MP2).", "thermal_terms": "Ideal gases at 1 bar, of rigid rotors with unscaled harmonic vibrations, each in one conformer. The entropy of modes under about 100 cm⁻¹ is damped by Grimme's formula. All the methods share these terms.", "rates": "Transition-state theory from the free reactants over each saddle, with Eckart's tunnelling. That is in series with their meeting, as hard spheres 5 Å across, and with the products' parting, by detailed balance with such a meeting (or for a single product, with its falling apart at kT/h). They're forward rates, in the limit of high pressure, with any complex in a steady state. An error of 10 kJ/mol changes one eightfold at 300 °C. The shared entropies' error can be tenfold too, and isn't in the spread."}, "known_errors": ["Against measurements on small molecules, ωB97M-V missed three of our five marks. Its reaction enthalpies are off by 7 kJ/mol on average (8%) in 27 cases with no transition metal, which passed, and by 20 (24%) in 14 with one, which missed. Its 16 rates of abstraction are off threefold on average, which passed. Its 12 other rates are off twentyfold, and their changes between like cases by 106%, which missed. The worst are its only two of transition metals: Ti(NMe2)4 with NH3 is ten million times too slow, for no known reason, and Fe(CO)4 with H2, which changes spin, 20,000 times too fast. Its 20 activation energies are off by 7 kJ/mol (42%), which missed. In that order CCSD(T), which lacks that Ti case, is off by 6%, 16%, elevenfold, eightfold and 21%. Four more cases have no calculated rate. Nearly all the rates are of silanes and germanes, and none is of Mo, W, Ru, Rh or Ir, nor of an exchange between centres, a silylation, an addition to an oxo or a transfer of O.", "In 47 random cases with a rate, most of them small, a separate search from other random starts gave one over ten times higher in 1 (2%), by 300,000 times, and over ten times lower in 2.", "DFT refines only the potential's lowest saddle for a stage, unless that fails. "], "molecules": {"Si(CH3)4": {"spin": "singlet", "reacting_bonds": ["Si–C 1.88 Å, order 1.12"], "charges_e": ["Si +0.39"], "dipole_D": 0.0, "symmetry_number": 12}, "CH3C(O)OH": {"spin": "singlet", "reacting_bonds": ["H–O 0.97 Å, order 0.95"], "dipole_D": 1.77, "symmetry_number": 1}, "Si(CH3)3(OC(CH3)(O))": {"spin": "singlet", "reacting_bonds": ["Si–O 1.71 Å, order 0.94; summed over that group's 2 donor atoms, 1.00"], "charges_e": ["Si +0.45"], "dipole_D": 1.81, "symmetry_number": 1}, "CH4": {"spin": "singlet", "reacting_bonds": ["H–C 1.10 Å, order 1.00"], "dipole_D": 0.0, "symmetry_number": 12}}, "reaction_enthalpy_at_298_K_kJ_mol": {"ωB97M-V": -108.8, "PW6B95-D3(BJ)": -110.2, "PBE0-D3(BJ)": -100.6, "r²SCAN-D4": -109.7, "CCSD(T)": -109.3, "range": "9.6 kJ/mol, 9% of their mean size", "signs": "agree"}, "of_which_zero_point_kJ_mol": -3.6, "reaction_entropy_at_298_K_J_mol_K": -12.4, "ωB97M-V_reaction_free_energy_at_1_bar_kJ_mol": {"100 °C": -103.7, "200 °C": -101.7, "300 °C": -99.5, "400 °C": -97.2}, "paths": [{"whole_spin": "singlet", "tries": 128, "path": "The lowest found. A lower one may exist.", "stages": [{"saddle_between": "the reactants' complex and the products' complex, by descents on the potential, whose saddle is like this one", "imaginary_mode_cm-1": "1148i", "enthalpy_over_the_free_reactants_at_298_K_kJ_mol": {"ωB97M-V": 164.2, "PW6B95-D3(BJ)": 164.1, "PBE0-D3(BJ)": 159.1, "r²SCAN-D4": 148.8, "CCSD(T)": 172.8, "range": "24.0 kJ/mol, 15% of their mean size", "signs": "agree"}, "of_which_zero_point_kJ_mol": -3.5, "entropy_at_298_K_J_mol_K": -168.2, "parting": ["Si–C 2.14 Å, order 0.63", "H–O 1.33 Å, order 0.38"], "forming": ["Si–O 2.11 Å, order 0.49; summed over that group's 2 donor atoms, 0.52", "H–C 1.32 Å, order 0.49"], "charge_on_the_first_reactants_atoms_e": 0.1, "structure_Å": "C 0.00 0.00 0.00; H -0.49 0.79 -0.59; H -0.77 -0.54 0.57; H 0.46 -0.72 -0.69; Si 1.35 0.61 1.15; C 2.81 1.55 0.43; H 2.49 2.10 -0.48; H 3.18 2.30 1.14; H 3.63 0.87 0.17; C 2.14 -1.07 1.60; H 2.51 -1.53 0.67; H 1.42 -1.77 2.05; H 3.00 -0.98 2.29; C 1.09 0.92 3.25; H 2.14 1.20 3.09; H 0.71 1.73 3.89; H 1.07 -0.03 3.79; C -1.63 3.72 1.15; H -1.02 4.60 0.90; H -2.20 3.44 0.25; H -2.34 3.94 1.96; C -0.75 2.56 1.52; O 0.43 2.51 1.07; O -1.21 1.64 2.26; H -0.05 1.08 2.61"}]}], "rates": {"°C": [100, 200, 300, 400], "log10_rate_constant_cm3_per_molecule_and_s": {"ωB97M-V": [-37.8, -33.0, -29.9, -27.6], "PW6B95-D3(BJ)": [-37.8, -33.0, -29.9, -27.6], "PBE0-D3(BJ)": [-37.1, -32.5, -29.4, -27.2], "r²SCAN-D4": [-35.7, -31.3, -28.5, -26.4], "CCSD(T)": [-39.0, -34.0, -30.6, -28.3], "range": [3.3, 2.7, 2.1, 1.9]}, "ωB97M-V_log10_chance_per_collision": [-28.4, -23.7, -20.5, -18.3], "ωB97M-V_limited_at_300_°C_by": "a saddle", "ωB97M-V_tunnelling_factor_at_the_highest_saddle": [2.7, 1.8, 1.5, 1.3]}, "run_times": ["search over shapes, conformers and spins, with the learned potential OrbMol-v2, 4 runs (5 to 20 atoms): 9 to 62 s each on 4 vCPUs (AMD EPYC, Intel Xeon).", "ωB97X-D3(BJ) relaxations and vibrations, and single points in four functionals, in PySCF, 2 runs (17 to 20 atoms): 282 to 860 s each on 8 vCPUs (AMD EPYC).", "ωB97X-D3(BJ) relaxations and vibrations, and single points in four functionals, in PySCF, 2 runs (5 to 8 atoms): 15 to 142 s each on 4 vCPUs (AMD EPYC).", "search for a reaction's path, with the learned potential OrbMol-v2, 2 runs (25 atoms): 541 to 927 s each on 16 vCPUs (AMD EPYC, Intel Xeon).", "ωB97X-D3(BJ) saddle search and vibrations, and single points in four functionals, in PySCF (25 atoms): 2,531 s on 8 vCPUs (AMD EPYC).", "CCSD(T) in a triple-zeta basis, and MP2 in that and a quadruple-zeta one, in PySCF, 2 runs (20 to 25 atoms): 3,474 to 9,477 s each on 32 vCPUs (AMD EPYC).", "CCSD(T) in a triple-zeta basis, and MP2 in that and a quadruple-zeta one, in PySCF (17 atoms): 1,135 s on 16 vCPUs (AMD EPYC).", "CCSD(T) in a triple-zeta basis, and MP2 in that and a quadruple-zeta one, in PySCF (8 atoms): 94 s on 8 vCPUs (AMD EPYC).", "CCSD(T) in a triple-zeta basis, and MP2 in that and a quadruple-zeta one, in PySCF (5 atoms): 7 s on 4 vCPUs (AMD EPYC)."]}